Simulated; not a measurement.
{"formula": "Sr7Ag2Al6F34", "space_group": "C2/m", "property": "orbital make-up of the electronic states", "method": {"name": "r²SCAN, with Löwdin's projections of the states", "program": "our DFT code", "known_error": "In our tests on 61 crystals, our DFT code and VASP agreed within 0.05 eV on a centre and 1 point on a share nine times in ten, but another choice of orbitals often changes a share by 10 to 60% of itself, and typically moves a centre by 0.1 eV, or by 0.3 for an early metal's d and 0.7 for a metal's p."}, "notes": ["Our DFT code projects the states on free atoms' orbitals, made orthogonal by Löwdin's method, and our own script averages over energy, so counts and shares are approximate.", "A shell's centre is the mean energy of the middle 80% of its filled states, over all its element's atoms, and its marks are the means around their 10% and 90% points. Its count includes its share of the bonds, so a formally empty shell has one too.", "What a shell has below the lowest energy that is counted, as in the 2s bands of N, O and F, is left out, so its count can be short.", "Energies are from the valence-band top, and states are counted down to −12 eV. A shell may have gaps between its marks, so its centre is a mean and needn't be a level. Weight in a distant band can pull a mark far out, and the centre too.", "The shares of the highest filled and the lowest empty state are means over any states that are degenerate with them. Those within 0.3 eV can differ, since a flatter band nearby can outweigh that state.", "The empty d shell of Sr is projected on for the shares, and not for the counts.", "The d shell of Sr is wide enough to take in part of the neighbours' states, so its weight in the filled states can be too high.", "The remaining notes are on the crystal's structure and ground state.", "r²SCAN puts Cu's and Ag's filled d levels too high, so such a compound's gap is typically 1 to 2 eV too narrow, and can close."], "caution": "Some of these results are doubtful; see the notes after them.", "structure": {"cell": {"a": 16.272, "b": 10.982, "c": 7.196, "beta": 101.68}, "sites": [["Ag", "2a", 0, 0, 0], ["Ag", "2c", 0, 0, 0.5], ["Sr", "2b", 0, 0.5, 0], ["Sr", "4i", 0.2392, 0, 0.8727], ["Sr", "8j", 0.146, 0.2045, 0.2991], ["Al", "4i", 0.3307, 0, 0.4532], ["Al", "8j", 0.1126, 0.2603, 0.7986], ["F", "4i", 0.0921, 0, 0.2827], ["F", "4i", 0.2582, 0, 0.2292], ["F", "4i", 0.3974, 0, 0.6852], ["F", "8j", 0.0028, 0.2759, 0.7957], ["F", "8j", 0.1, 0.1558, 0.604], ["F", "8j", 0.1055, 0.3849, 0.6282], ["F", "8j", 0.1227, 0.1329, 0.9623], ["F", "8j", 0.1308, 0.3678, 0.9986], ["F", "8j", 0.2234, 0.2468, 0.8107], ["F", "8j", 0.2313, 0.3846, 0.4591]], "relaxed_in": "r²SCAN", "starting_structure": "a guess, made by putting other elements into another crystal's structure, and relaxing or resizing it with learned potentials"}, "values": {"filled_shells": {"Ag 4d": {"electrons_per_atom": 9.9, "centre_eV": -0.99, "lower_mark_eV": -2.9, "upper_mark_eV": -0.1}, "Al 3p": {"electrons_per_atom": 0.5, "centre_eV": -6.01, "lower_mark_eV": -7.0, "upper_mark_eV": -4.6}, "F 2p": {"electrons_per_atom": 5.7, "centre_eV": -4.58, "lower_mark_eV": -6.4, "upper_mark_eV": -3.3}}, "shares_within_0.3_eV_of_the_valence_band_top_percent": {"Ag 4d": 80, "F 2p": 18, "the rest": 2}, "shares_within_0.3_eV_of_the_conduction_band_bottom_percent": {"F 2p": 10, "Sr 4d": 5, "Al 3p": 3, "Ag 4d": 1, "the rest": 80}, "shares_of_the_highest_filled_state_percent": {"Ag 4d": 78, "F 2p": 20, "the rest": 1}, "shares_of_the_lowest_empty_state_percent": {"F 2p": 8, "Sr 4d": 4, "Al 3p": 2, "Ag 4d": 1, "the rest": 85}}, "ground_state": {"method": "r²SCAN", "program": "our DFT code", "energy_above_hull_meV_per_atom": 2, "magnetic_order": "none"}, "notes_on_the_results": {"notes": ["The rest of the states lies in shells that aren't named, such as most elements' outer s, or in no orbital, as between the atoms. At the conduction-band bottom it is so large that the named shells are a poor description. Most metals' empty p shells aren't projected on, so their neighbours' counts and shares take in part of that weight."]}, "run_times": {"this_property": ["Our DFT code, r²SCAN single point with density of states, 2 runs (49 atoms, 36 k-points, 288-point k-mesh for the density of states): 2.2 to 2.5 min each on 16 vCPUs (AMD EPYC).", "Of these, the runs added for the analysis of the shells (methods run: r²SCAN) used 40 vCPU-minutes.", "Of these, the runs added for the analysis of the band edges (methods run: r²SCAN) used 36 vCPU-minutes.", "A calculation may also rest on runs that weren't added for it."]}}